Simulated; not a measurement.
{"material": "I4/mmm SrO₂(001) on Ia-3 In₂O₃(100)", "family": "junctions of semiconductors and insulators", "design": {"substrate": "In2O3", "film": "SrO2", "fit": 1}, "method": "One abrupt interface between two stoichiometric slabs in vacuum, at 0 K, with the film strained to the substrate. Indices are on the axes of each space group's standard setting. Each crystal was relaxed beforehand in r²SCAN+rVV10 in VASP. The learned potential PET-MAD ranked its faces and endings, and with D3 chose the arrangement, and but for magnetic metals and some other magnets set the film's thinning and inner displacements and each slab's far face, which DFT holds as they are. r²SCAN+rVV10 in our DFT code (PAW, 480 eV, dipole correction) relaxed up to 6 Å on each side of the interface, and the same atoms of each slab alone, for up to three pairs of endings. The values are those of the pair with the highest work of separation less the cost of its two cuts, which is the potential's less what the bare slabs gain in DFT. That pair's bare substrate is then looked up in a table, made once beforehand, of the slabs that this library's calculations relaxed for the same cut of that face. The lowest in the same cell and on the same k-mesh is taken, unless one on another mesh, or in a smaller cell that tiles this one, is clearly lower. Any with more paired anions is passed over. The table's slab is run as it stands, in this cell and on this k-mesh, and here it's 0.41 J/m² lower than the search's own. So the work of separation, the substrate's bare levels and the dipole are that slab's. The bare film is the search's own, and may not be its lowest. The field that carries the joined cell's band edges to the interface is still fitted with the search's own slab. Band edges are those of the unstrained bulk crystals in HSE06, plus any spin–orbit shift, lined up by the atoms' potentials in each slab's middle, and followed to the interface along any field there. The spin–orbit shifts of In₂O₃ and SrO₂ are from r²SCAN in VASP.", "check_against_measurements": {"summary": "The valence offsets were compared with published measurements on 103 pairs, whatever face was measured, and the conduction offsets on 40, many of them derived from measured gaps. They were 0.91 and 0.93 eV off (root mean square). Half of the valence offsets were within 0.38 eV, but 19 missed by over 1 eV, and the worst by 3.9 eV. Sorted afterwards, those with a face that is said to be made neutral by a partly filled plane, or with a warning of a field, did no better than predicting no change, and those with a gap of over 6 eV were about 1.2 eV off. The work and the dipole are unchecked. About a fifth of the library was added after this comparison: most of its magnets, ordered alloys and semimetals, every crystal of over 24 atoms, and those with Pr, Nd or a noble gas.", "properties": {"valence offset": {"bar": "missed, with a mean error in a change of 0.92 eV, against a bar of 0.35 and 1.76 for predicting no change", "least_change_taken_as_resolved": "0.95 eV"}, "conduction offset": {"bar": "missed, with a mean error in a change of 0.70 eV, against a bar of 0.35 and 1.42 for predicting no change", "least_change_taken_as_resolved": "0.95 eV"}}}, "known_limit": "Our DFT code often warns that a k-mesh, which is shifted off Γ, lacks the crystal's symmetry. For 107 bulk crystals with that warning, the HSE06 gaps were within 0.1 eV of VASP's. Its effect on the slabs is untested.", "warnings": ["Only those faces of In₂O₃ that have small cells were tried, so it may have one of lower energy.", "Nothing tests how far the two crystals would react in time, or whether this interface could be grown. Other faces, endings or oxygen contents can give very different values."], "caution": "Some of these results are doubtful; see the notes after them.", "substrate": {"formula": "In2O3", "space_group": "Ia-3", "lattice_lengths_A": [10.15, 10.15, 10.15], "face": "(100)", "cells_in_the_ending": 1, "outer_planes_before_relaxing": "O, In₂ at 1.2 Å, In₂ at 1.5 Å, O₇ at 2.4 Å (the cut goes through a plane of O₈, and leaves it partly filled, with O)", "on_the_relaxed_bare_face": "each element's outermost atom lies at a depth of 0.0 Å for O and 1.2 Å for In", "hse06_gap_eV": 2.6, "r2scan_rvv10_gap_without_spin_orbit_coupling_eV": 1.61, "spin_orbit_coupling_included": true, "bare_ionisation_energy_eV": 8.24, "bare_electron_affinity_eV": 5.64}, "film": {"formula": "SrO2", "space_group": "I4/mmm", "lattice_lengths_A": [3.532, 3.532, 6.64], "face": "(001)", "cells_in_the_ending": 1, "outer_planes_before_relaxing": "O, Sr at 0.7 Å, O at 1.5 Å", "on_the_relaxed_bare_face": "each element's outermost atom lies at a depth of 0.0 Å for O and 0.8 Å for Sr", "note": "The lattice lengths are the unstrained crystal's, and the bare levels the strained film's.", "hse06_gap_eV": 4.7, "r2scan_rvv10_gap_without_spin_orbit_coupling_eV": 3.46, "spin_orbit_coupling_included": true, "bare_ionisation_energy_eV": 6.02, "bare_electron_affinity_eV": 1.32}, "fit": "8 cells of SrO₂(001) on 1 of In₂O₃(100), with [1-10] along [001], in 103.0 Å² and 304 atoms; the film is strained by +1.6% and +1.6% in the plane and −0.6% along its normal", "values": {"valence_offset_eV": 0.36, "conduction_offset_eV": 2.46, "work_of_separation_J_per_m2": 0.71, "shortest_distance_across_A": 2.12, "interface_dipole_eV": -1.86, "alignment": "staggered (type II), with the lower conduction edge in In₂O₃ and the higher valence edge in SrO₂"}, "standard_errors": {"valence_offset_eV": 0.34, "conduction_offset_eV": 0.34, "work_of_separation_J_per_m2": 0.11, "shortest_distance_across_A": 0.01, "interface_dipole_eV": 0.25}, "definitions": {"valence_offset_eV": "The film's valence edge less the substrate's.", "conduction_offset_eV": "The film's conduction edge less the substrate's.", "work_of_separation_J_per_m2": "The energy to part the interface into two relaxed slabs, with the film still strained.", "shortest_distance_across_A": "The shortest distance between an atom of the substrate and one of the film.", "interface_dipole_eV": "How far joining raises the film's levels against the substrate's, from where a common vacuum level puts them.", "standard_errors": "Rough allowances for tied endings or joined cells, a field in a slab, charge in r²SCAN's bands or a semimetal's gap on the k-mesh. They aren't statistical, and leave out the method's own error."}, "search": ["the learned potential PET-MAD, with D3's dispersion, relaxed 32 placings of 2 pairs of endings, and has a work of separation of 1.08 J/m² for this one, against its own bare slabs", "In₂O₃ ends, before relaxing and in one cell of its face, in O, In₂ at 1.2 Å, In₂ at 1.5 Å, O₇ at 2.4 Å (the cut goes through a plane of O₈, and leaves it partly filled, with O)", "SrO₂ ends, before relaxing and in one cell of its face, in O, Sr at 0.7 Å, O at 1.5 Å"], "other_endings": ["with In₂O₃ ending in O₂, In₂ at 1.2 Å, In₂ at 1.5 Å, O₆ at 2.3 Å (the cut goes through a plane of O₈, and leaves it partly filled, with O₂), the search's own cells rank 0.04 J/m² behind in the same DFT, and that pair was taken no further", "another pair of endings ties with the first, in this ranking or in the potential's alone, so its values could have come first"], "bonding": "shortest distance across 2.12 Å (O–In, the film's atom first); contacts within 1.17 times their covalent radii and 0.7 Å of both atoms' shortest: O–In 2.9 per nm² at 2.12–2.20 Å, Sr–O 3.9 per nm² at 2.32–2.73 Å", "structure": {"cell_A": [[10.15, 0.0, 0.0], [0.0, 10.15, 0.0], [0.0, 0.0, 56.0]], "symbols": "O In In In In O O O O O O O O O O O In In In In In In In In O O O O O O O O O O O O In In In In In In In In O O O O O O O O O O O O In In In In In In In In O O O O O O O O O O O O In In In In In In In In O O O O O O O O O O O O In In In In In In In In O O O O O O O O O O O O In In In In In In In In O O O O O O O O O O O O In In In In In In In In O O O O O O O O O O O In In In In O O Sr O O Sr O O Sr O O Sr O O Sr O O Sr O O Sr O O Sr O O Sr O O Sr O O Sr O O Sr O O Sr O O Sr O O Sr O O Sr O O Sr O O Sr O O Sr O O Sr O O Sr O O Sr O O Sr O O Sr O O Sr O O Sr O O Sr O O Sr O O Sr O O Sr O O Sr O O Sr O O Sr O O Sr O O Sr O O Sr O O Sr O O Sr O O Sr O O Sr O O Sr O O Sr O O Sr O O Sr O O Sr O O Sr O O Sr O O Sr O", "substrate_atoms": 160, "positions_from_the_learned_potential_A": [[9.06, 6.18, 7.47], [4.91, 7.55, 8.99], [9.81, 7.58, 8.67], [2.46, 0.05, 9.21], [8.01, 5.12, 8.88], [1.59, 8.31, 9.12], [9.25, 3.57, 9.68], [6.76, 7.0, 9.23], [3.76, 1.6, 9.57], [3.71, 6.11, 9.77], [8.89, 9.05, 9.76], [6.85, 0.97, 9.76], [6.5, 4.15, 9.95], [1.1, 1.17, 10.22], [9.12, 6.37, 10.34], [4.01, 9.01, 10.07], [7.69, 7.78, 11.07], [7.72, 2.53, 10.79], [2.57, 2.4, 11.14], [2.56, 7.49, 11.02], [5.23, 0.53, 10.91], [10.04, 4.73, 11.22], [10.08, 9.92, 11.19], [5.19, 5.23, 11.1], [9.01, 1.28, 12.08], [3.97, 3.8, 12.01], [6.16, 8.99, 11.99], [1.17, 6.22, 12.03], [3.58, 1.02, 12.39], [1.59, 8.98, 12.27], [6.66, 6.25, 12.32], [8.54, 3.94, 12.45], [3.91, 6.59, 12.47], [6.3, 1.67, 12.45], [8.94, 8.68, 12.6], [1.24, 3.5, 12.38], [2.58, 5.07, 13.26], [7.54, 0.09, 13.25], [9.78, 2.54, 13.61], [0.34, 7.61, 13.59], [5.43, 7.64, 13.56], [4.77, 2.49, 13.61], [7.59, 5.09, 13.92], [2.55, 10.12, 13.91], [6.28, 3.51, 14.69], [3.87, 8.58, 14.69], [1.2, 1.57, 14.69], [8.95, 6.64, 14.69], [6.64, 9.04, 14.78], [8.58, 1.11, 14.78], [3.51, 3.96, 14.78], [1.57, 6.19, 14.78], [1.11, 8.95, 15.14], [6.19, 6.28, 15.14], [3.96, 1.2, 15.14], [9.04, 3.87, 15.14], [2.54, 2.54, 16.11], [2.54, 7.61, 16.11], [7.61, 7.61, 16.11], [7.61, 2.54, 16.11], [0.0, 5.42, 16.11], [5.08, 9.81, 16.11], [5.08, 4.73, 16.11], [0.0, 0.34, 16.11], [3.96, 6.28, 17.08], [9.04, 8.95, 17.08], [1.11, 3.87, 17.08], [6.19, 1.2, 17.08], [8.58, 6.19, 17.45], [6.64, 3.96, 17.45], [1.57, 1.11, 17.45], [3.51, 9.04, 17.45], [8.95, 1.57, 17.54], [1.2, 6.64, 17.54], [3.87, 3.51, 17.54], [6.28, 8.58, 17.54], [7.61, 0.0, 18.31], [2.54, 5.08, 18.31], [4.73, 7.61, 18.65], [5.42, 2.54, 18.65], [0.34, 2.54, 18.65], [9.81, 7.61, 18.65], [2.54, 0.0, 18.99], [7.61, 5.08, 18.99], [1.2, 8.58, 19.76], [8.95, 3.51, 19.76], [6.28, 6.64, 19.76], [3.87, 1.57, 19.76], [1.57, 3.96, 19.85], [3.51, 6.19, 19.85], [8.58, 9.04, 19.85], [6.64, 1.11, 19.85], [6.19, 3.87, 20.22], [1.11, 1.2, 20.22], [9.04, 6.28, 20.22], [3.96, 8.95, 20.22], [7.61, 7.61, 21.19], [7.61, 2.54, 21.19], [2.54, 2.54, 21.19], [2.54, 7.61, 21.19], [5.08, 0.34, 21.19], [0.0, 4.73, 21.19], [0.0, 9.81, 21.19], [5.08, 5.42, 21.19], [9.04, 1.2, 22.16], [3.96, 3.87, 22.16], [6.19, 8.95, 22.16], [1.11, 6.28, 22.16], [3.51, 1.11, 22.52], [1.57, 9.04, 22.52], [6.64, 6.19, 22.52], [8.58, 3.96, 22.52], [3.87, 6.64, 22.61], [6.28, 1.57, 22.61], [8.95, 8.58, 22.61], [1.2, 3.51, 22.61], [2.56, 5.05, 23.37], [7.6, 0.03, 23.39], [9.81, 2.54, 23.72], [0.35, 7.63, 23.7], [5.41, 7.64, 23.71], [4.72, 2.51, 23.74], [7.59, 5.1, 24.06], [2.57, 10.1, 24.06], [6.25, 3.55, 24.8], [3.86, 8.52, 24.82], [1.2, 1.5, 24.76], [8.94, 6.69, 24.99], [6.57, 9.12, 24.93], [8.57, 1.16, 24.95], [3.5, 3.91, 24.95], [1.6, 6.21, 24.85], [1.11, 8.91, 25.24], [6.21, 6.33, 25.3], [3.99, 1.13, 25.3], [9.0, 3.96, 25.28], [2.52, 2.38, 26.23], [2.55, 7.57, 26.27], [7.58, 7.78, 26.21], [7.56, 2.62, 26.21], [0.11, 5.46, 26.14], [4.94, 9.64, 26.43], [5.02, 4.81, 26.24], [0.03, 0.29, 26.21], [3.8, 6.12, 27.29], [9.04, 9.0, 27.22], [1.09, 3.84, 26.95], [6.09, 1.13, 27.3], [6.53, 3.99, 27.55], [1.38, 1.1, 27.6], [3.32, 9.05, 27.54], [8.74, 1.73, 27.75], [1.07, 6.64, 27.68], [3.65, 3.32, 27.8], [6.37, 8.51, 27.76], [7.62, 10.13, 28.23], [2.36, 5.02, 28.31], [5.38, 2.6, 28.54], [0.3, 2.59, 28.53], [1.21, 4.01, 29.68], [9.96, 0.36, 48.53], [9.96, 2.9, 47.74], [9.96, 0.37, 47.03], [9.95, 2.91, 45.22], [9.95, 5.44, 44.47], [9.97, 2.91, 43.73], [9.97, 5.44, 41.92], [9.97, 2.91, 41.18], [9.97, 5.44, 40.43], [9.97, 2.91, 38.62], [9.97, 5.44, 37.87], [9.97, 2.91, 37.13], [9.97, 5.44, 35.32], [9.95, 2.92, 34.58], [9.96, 5.4, 33.82], [9.96, 2.83, 31.77], [0.0, 5.57, 31.16], [9.47, 2.23, 30.48], [4.88, 0.36, 48.53], [4.88, 2.9, 47.74], [4.89, 0.37, 47.03], [4.87, 2.91, 45.22], [4.88, 5.44, 44.47], [4.89, 2.91, 43.73], [4.89, 5.44, 41.92], [4.89, 2.91, 41.18], [4.89, 5.44, 40.43], [4.89, 2.91, 38.62], [4.89, 5.44, 37.87], [4.89, 2.91, 37.13], [4.89, 5.44, 35.32], [4.88, 2.93, 34.61], [4.89, 5.39, 33.83], [4.95, 2.65, 31.86], [4.83, 5.69, 31.32], [4.84, 3.27, 30.51], [7.42, 7.97, 48.53], [7.42, 0.36, 47.74], [7.42, 7.98, 47.03], [7.41, 0.37, 45.22], [7.42, 2.91, 44.47], [7.43, 0.37, 43.73], [7.43, 2.91, 41.92], [7.43, 0.37, 41.18], [7.43, 2.91, 40.43], [7.43, 0.37, 38.62], [7.43, 2.91, 37.87], [7.43, 0.37, 37.13], [7.43, 2.91, 35.32], [7.4, 0.34, 34.64], [7.42, 2.84, 33.84], [7.37, 0.28, 31.47], [7.41, 2.99, 31.4], [6.86, 0.71, 30.13], [9.96, 5.43, 48.53], [9.96, 7.98, 47.74], [9.96, 5.44, 47.03], [9.95, 7.98, 45.22], [9.95, 0.37, 44.47], [9.97, 7.98, 43.73], [9.97, 0.37, 41.92], [9.97, 7.98, 41.18], [9.97, 0.37, 40.43], [9.97, 7.98, 38.62], [9.97, 0.37, 37.87], [9.97, 7.98, 37.13], [9.97, 0.37, 35.32], [9.97, 7.96, 34.52], [9.86, 0.4, 33.86], [9.71, 7.93, 31.93], [10.1, 0.17, 31.52], [9.87, 8.1, 30.45], [2.34, 7.97, 48.53], [2.34, 0.36, 47.74], [2.35, 7.98, 47.03], [2.34, 0.37, 45.22], [2.34, 2.91, 44.47], [2.35, 0.37, 43.73], [2.35, 2.91, 41.92], [2.35, 0.37, 41.18], [2.35, 2.91, 40.43], [2.35, 0.37, 38.62], [2.35, 2.91, 37.87], [2.35, 0.37, 37.13], [2.35, 2.91, 35.32], [2.35, 0.33, 34.58], [2.32, 2.97, 33.84], [2.34, 0.41, 32.07], [2.4, 2.84, 31.39], [2.33, 0.46, 30.57], [4.88, 5.43, 48.53], [4.88, 7.98, 47.74], [4.89, 5.44, 47.03], [4.87, 7.98, 45.22], [4.88, 0.37, 44.47], [4.89, 7.98, 43.73], [4.89, 0.37, 41.92], [4.89, 7.98, 41.18], [4.89, 0.37, 40.43], [4.89, 7.98, 38.62], [4.89, 0.37, 37.87], [4.89, 7.98, 37.13], [4.89, 0.37, 35.32], [4.87, 7.97, 34.55], [4.92, 0.46, 33.84], [5.15, 7.99, 32.05], [4.74, 0.13, 31.43], [4.92, 8.02, 30.57], [7.42, 2.9, 48.53], [7.42, 5.44, 47.74], [7.42, 2.9, 47.03], [7.41, 5.45, 45.22], [7.42, 7.98, 44.47], [7.43, 5.44, 43.73], [7.43, 7.98, 41.92], [7.43, 5.44, 41.18], [7.43, 7.98, 40.43], [7.43, 5.44, 38.62], [7.43, 7.98, 37.87], [7.43, 5.44, 37.13], [7.43, 7.98, 35.32], [7.44, 5.49, 34.53], [7.42, 8.06, 33.83], [7.36, 5.47, 32.01], [7.4, 7.83, 30.99], [7.58, 5.35, 30.53], [2.34, 2.9, 48.53], [2.34, 5.44, 47.74], [2.35, 2.9, 47.03], [2.34, 5.45, 45.22], [2.34, 7.98, 44.47], [2.35, 5.44, 43.73], [2.35, 7.98, 41.92], [2.35, 5.44, 41.18], [2.35, 7.98, 40.43], [2.35, 5.44, 38.62], [2.35, 7.98, 37.87], [2.35, 5.44, 37.13], [2.35, 7.98, 35.32], [2.35, 5.52, 34.5], [2.33, 8.01, 33.83], [2.44, 5.33, 31.84], [2.17, 8.35, 29.41], [2.51, 6.16, 30.6]], "relaxed_positions_A": [[9.06, 6.18, 7.47], [4.91, 7.55, 8.99], [9.81, 7.58, 8.67], [2.46, 0.05, 9.21], [8.01, 5.12, 8.88], [1.59, 8.31, 9.12], [9.25, 3.57, 9.68], [6.76, 7.0, 9.23], [3.76, 1.6, 9.57], [3.71, 6.11, 9.77], [8.89, 9.05, 9.76], [6.85, 0.97, 9.76], [6.5, 4.15, 9.95], [1.1, 1.17, 10.22], [9.12, 6.37, 10.34], [4.01, 9.01, 10.07], [7.69, 7.78, 11.07], [7.72, 2.53, 10.79], [2.57, 2.4, 11.14], [2.56, 7.49, 11.02], [5.23, 0.53, 10.91], [10.04, 4.73, 11.22], [10.08, 9.92, 11.19], [5.19, 5.23, 11.1], [9.01, 1.28, 12.08], [3.97, 3.8, 12.01], [6.16, 8.99, 11.99], [1.17, 6.22, 12.03], [3.58, 1.02, 12.39], [1.59, 8.98, 12.27], [6.66, 6.25, 12.32], [8.54, 3.94, 12.45], [3.91, 6.59, 12.47], [6.3, 1.67, 12.45], [8.94, 8.68, 12.6], [1.24, 3.5, 12.38], [2.58, 5.07, 13.26], [7.54, 0.09, 13.25], [9.78, 2.54, 13.61], [0.34, 7.61, 13.59], [5.43, 7.64, 13.56], [4.77, 2.49, 13.61], [7.59, 5.09, 13.92], [2.55, 10.12, 13.91], [6.28, 3.51, 14.69], [3.87, 8.58, 14.69], [1.2, 1.57, 14.69], [8.95, 6.64, 14.69], [6.64, 9.04, 14.78], [8.58, 1.11, 14.78], [3.51, 3.96, 14.78], [1.57, 6.19, 14.78], [1.11, 8.95, 15.14], [6.19, 6.28, 15.14], [3.96, 1.2, 15.14], [9.04, 3.87, 15.14], [2.54, 2.54, 16.11], [2.54, 7.61, 16.11], [7.61, 7.61, 16.11], [7.61, 2.54, 16.11], [0.0, 5.42, 16.11], [5.08, 9.81, 16.11], [5.08, 4.73, 16.11], [0.0, 0.34, 16.11], [3.96, 6.28, 17.08], [9.04, 8.95, 17.08], [1.11, 3.87, 17.08], [6.19, 1.2, 17.08], [8.58, 6.19, 17.45], [6.64, 3.96, 17.45], [1.57, 1.11, 17.45], [3.51, 9.04, 17.45], [8.95, 1.57, 17.54], [1.2, 6.64, 17.54], [3.87, 3.51, 17.54], [6.28, 8.58, 17.54], [7.61, 0.0, 18.31], [2.54, 5.08, 18.31], [4.73, 7.61, 18.65], [5.42, 2.54, 18.65], [0.34, 2.54, 18.65], [9.81, 7.61, 18.65], [2.54, 0.0, 18.99], [7.61, 5.08, 18.99], [1.2, 8.58, 19.76], [8.95, 3.51, 19.76], [6.28, 6.64, 19.76], [3.87, 1.57, 19.76], [1.57, 3.96, 19.85], [3.51, 6.19, 19.85], [8.58, 9.04, 19.85], [6.64, 1.11, 19.85], [6.19, 3.87, 20.22], [1.11, 1.2, 20.22], [9.04, 6.28, 20.22], [3.96, 8.95, 20.22], [7.61, 7.61, 21.19], [7.61, 2.54, 21.19], [2.54, 2.54, 21.19], [2.54, 7.61, 21.19], [5.08, 0.34, 21.19], [0.0, 4.73, 21.19], [0.0, 9.81, 21.19], [5.08, 5.42, 21.19], [9.04, 1.2, 22.16], [3.96, 3.87, 22.16], [6.19, 8.95, 22.16], [1.11, 6.28, 22.16], [3.51, 1.11, 22.52], [1.57, 9.04, 22.52], [6.64, 6.19, 22.52], [8.58, 3.96, 22.52], [3.87, 6.64, 22.61], [6.28, 1.57, 22.61], [8.95, 8.58, 22.61], [1.2, 3.51, 22.61], [2.56, 5.05, 23.37], [7.6, 0.03, 23.39], [9.81, 2.55, 23.73], [0.35, 7.63, 23.71], [5.41, 7.63, 23.71], [4.72, 2.51, 23.74], [7.6, 5.1, 24.06], [2.57, 10.1, 24.06], [6.25, 3.55, 24.8], [3.86, 8.52, 24.81], [1.2, 1.51, 24.76], [8.94, 6.7, 24.99], [6.57, 9.11, 24.92], [8.56, 1.16, 24.95], [3.51, 3.91, 24.94], [1.6, 6.21, 24.85], [1.1, 8.92, 25.25], [6.21, 6.32, 25.31], [3.99, 1.13, 25.3], [9.01, 3.96, 25.28], [2.53, 2.39, 26.24], [2.54, 7.58, 26.28], [7.57, 7.77, 26.22], [7.57, 2.62, 26.21], [0.11, 5.47, 26.15], [4.94, 9.65, 26.42], [5.03, 4.8, 26.26], [0.03, 0.3, 26.23], [3.8, 6.12, 27.27], [9.02, 9.0, 27.21], [1.11, 3.85, 26.95], [6.09, 1.15, 27.28], [6.57, 4.0, 27.56], [1.41, 1.11, 27.6], [3.32, 9.05, 27.55], [8.77, 1.71, 27.73], [1.07, 6.64, 27.68], [3.71, 3.34, 27.77], [6.35, 8.51, 27.75], [7.61, 10.13, 28.23], [2.39, 5.03, 28.33], [5.42, 2.61, 28.56], [0.31, 2.59, 28.53], [1.23, 4.0, 29.67], [9.95, 0.36, 48.49], [9.95, 2.9, 47.7], [9.96, 0.36, 46.99], [9.95, 2.91, 45.18], [9.95, 5.44, 44.43], [9.96, 2.9, 43.69], [9.96, 5.44, 41.88], [9.96, 2.9, 41.13], [9.96, 5.44, 40.39], [9.96, 2.9, 38.58], [9.96, 5.44, 37.83], [9.96, 2.9, 37.09], [9.96, 5.44, 35.28], [9.96, 2.91, 34.55], [9.98, 5.39, 33.79], [9.96, 2.83, 31.76], [0.02, 5.57, 31.16], [9.47, 2.25, 30.46], [4.88, 0.36, 48.49], [4.88, 2.9, 47.7], [4.88, 0.36, 46.99], [4.87, 2.91, 45.18], [4.87, 5.44, 44.43], [4.89, 2.9, 43.69], [4.89, 5.44, 41.88], [4.89, 2.9, 41.13], [4.89, 5.44, 40.39], [4.89, 2.9, 38.58], [4.89, 5.44, 37.83], [4.89, 2.9, 37.09], [4.89, 5.44, 35.28], [4.88, 2.94, 34.58], [4.9, 5.38, 33.8], [4.95, 2.63, 31.82], [4.84, 5.69, 31.31], [4.84, 3.28, 30.49], [7.41, 7.97, 48.49], [7.42, 0.36, 47.7], [7.42, 7.98, 46.99], [7.41, 0.37, 45.18], [7.41, 2.9, 44.43], [7.42, 0.37, 43.69], [7.42, 2.9, 41.88], [7.42, 0.37, 41.13], [7.42, 2.9, 40.39], [7.42, 0.36, 38.58], [7.42, 2.9, 37.83], [7.42, 0.37, 37.09], [7.42, 2.9, 35.28], [7.4, 0.35, 34.63], [7.42, 2.83, 33.81], [7.36, 0.29, 31.4], [7.42, 3.0, 31.41], [6.84, 0.77, 30.08], [9.95, 5.43, 48.49], [9.95, 7.97, 47.7], [9.96, 5.44, 46.99], [9.95, 7.98, 45.18], [9.95, 0.37, 44.43], [9.96, 7.98, 43.69], [9.96, 0.36, 41.88], [9.96, 7.98, 41.13], [9.96, 0.37, 40.39], [9.96, 7.98, 38.58], [9.96, 0.37, 37.83], [9.96, 7.98, 37.09], [9.96, 0.36, 35.28], [9.98, 7.96, 34.48], [9.86, 0.41, 33.82], [9.72, 7.93, 31.92], [10.09, 0.17, 31.49], [9.88, 8.09, 30.43], [2.34, 7.97, 48.49], [2.34, 0.36, 47.7], [2.34, 7.98, 46.99], [2.33, 0.37, 45.18], [2.34, 2.9, 44.43], [2.35, 0.37, 43.69], [2.35, 2.9, 41.88], [2.35, 0.37, 41.13], [2.35, 2.9, 40.39], [2.35, 0.36, 38.58], [2.35, 2.9, 37.83], [2.35, 0.37, 37.09], [2.35, 2.9, 35.28], [2.35, 0.33, 34.54], [2.33, 2.99, 33.81], [2.35, 0.4, 32.04], [2.4, 2.84, 31.39], [2.32, 0.48, 30.54], [4.88, 5.43, 48.49], [4.88, 7.97, 47.7], [4.88, 5.44, 46.99], [4.87, 7.98, 45.18], [4.87, 0.37, 44.43], [4.89, 7.98, 43.69], [4.89, 0.36, 41.88], [4.89, 7.98, 41.13], [4.89, 0.37, 40.39], [4.89, 7.98, 38.58], [4.89, 0.37, 37.83], [4.89, 7.98, 37.09], [4.89, 0.36, 35.28], [4.87, 7.97, 34.51], [4.92, 0.47, 33.81], [5.14, 7.99, 32.04], [4.75, 0.13, 31.41], [4.94, 8.03, 30.55], [7.41, 2.89, 48.49], [7.42, 5.43, 47.7], [7.42, 2.9, 46.99], [7.41, 5.44, 45.18], [7.41, 7.98, 44.43], [7.42, 5.44, 43.69], [7.42, 7.98, 41.88], [7.42, 5.44, 41.13], [7.42, 7.98, 40.39], [7.42, 5.44, 38.58], [7.42, 7.98, 37.83], [7.42, 5.44, 37.09], [7.42, 7.98, 35.28], [7.44, 5.48, 34.5], [7.45, 8.08, 33.79], [7.37, 5.47, 32.01], [7.41, 7.82, 31.04], [7.57, 5.35, 30.53], [2.34, 2.89, 48.49], [2.34, 5.43, 47.7], [2.34, 2.9, 46.99], [2.33, 5.44, 45.18], [2.34, 7.98, 44.43], [2.35, 5.44, 43.69], [2.35, 7.98, 41.88], [2.35, 5.44, 41.13], [2.35, 7.98, 40.39], [2.35, 5.44, 38.58], [2.35, 7.98, 37.83], [2.35, 5.44, 37.09], [2.35, 7.98, 35.28], [2.35, 5.52, 34.48], [2.34, 8.02, 33.79], [2.46, 5.32, 31.81], [2.23, 8.34, 29.46], [2.53, 6.15, 30.58]], "largest_force_eV_per_A": 0.03}, "notes_on_the_results": {"warnings": ["Alone, the slab of In₂O₃ has states deep in its gap, as a face that isn't fully reconstructed does. Its bare levels, the dipole and the work may therefore be far from a real surface's, and so may the line-up where the crystals hardly bond.", "The joined cell has rearranged, moving an atom of Sr in SrO₂ by 1.8 Å, and another search could end elsewhere.", "The crystals have begun to react or mix, and the values include that. These atoms have lost at least half of their shortest bonds to their own crystal, and are bonded to the other: 1 Sr of SrO₂ (from O to O).", "Alone, the slab of In₂O₃ has rearranged, moving an atom of O by 2.9 Å. Its bare levels are that slab's, and the work is measured against it.", "The method joins the film to the table's slab again only where under 0.5 J/m² of work is left, so this joined cell is the search's own, and may not be the lowest. A lower one would have a higher work, and could have another line-up and dipole.", "The comparison with measurements had each search's own bare slabs and joined cell, so it doesn't test a work that is found this way."]}, "run_times": ["structure search with the learned potential PET-MAD and D3 (304 atoms): 1,366 s on 16 vCPUs (AMD EPYC).", "r²SCAN+rVV10 potentials and edges of a bulk crystal in our DFT code, 2 runs (3 to 40 atoms): 7 to 42 s each on 16 vCPUs (Intel Xeon).", "HSE06 band edges of a bulk crystal in our DFT code (40 atoms): 15 s on 60 vCPUs (AMD EPYC).", "HSE06 band edges of a bulk crystal in our DFT code (3 atoms): 8 s on 16 vCPUs (Intel Xeon).", "r²SCAN+rVV10 relaxation of a slab in our DFT code, 5 runs (144 to 304 atoms): 159 to 2,848 s each on 16 vCPUs (AMD EPYC, Intel Xeon).", "r²SCAN+rVV10 single point of a slab in our DFT code, 5 runs (144 to 304 atoms): 71 to 412 s each on 16 vCPUs (AMD EPYC, Intel Xeon).", "r²SCAN+rVV10 single point of the table's slab in our DFT code (160 atoms): 185 s on 16 vCPUs (Intel Xeon).", "HSE06 band edges of In₂O₃, at listed points and over the zone, in our DFT code (40 atoms): 23 s on 16 vCPUs (Intel Xeon).", "HSE06 band edges of SrO₂, at listed points and over the zone, in our DFT code (3 atoms): 11 s on 16 vCPUs (Intel Xeon)."]}